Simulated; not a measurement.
{"formula": "Sc3CoIr2", "space_group": "P-3m1", "property": "Bader charges", "method": {"name": "r²SCAN, with Bader's analysis of the density", "program": "our DFT code", "known_error": "In our tests on over 100 crystals, our DFT code's and VASP's mean charges of an element differed by 0.01 e in the median, and by about 0.3 e at most, in perchlorates, where our DFT code's match a calculation with all the electrons."}, "notes": ["Sites are numbered by element in the order of the structure's list, and are given only where an element's atoms differ by 0.05 e or more.", "A Bader charge is not an oxidation state: in a salt it's usually smaller, and in an alloy it also counts how the atoms share the space.", "Our own script averages the atoms' charges, and gives any maximum of the density on a bond between two like atoms of a non-metal or metalloid to those atoms.", "Electrons between the atoms, as in an electride, count as an atom's unless the density has a maximum there.", "The values leave out spin–orbit coupling.", "The remaining notes are on the crystal's structure and ground state.", "r²SCAN can give a metal moments that are too large, or that the real one lacks, and can choose the wrong order."], "values": {"mean_charges_e": {"Sc": 1.57, "Co": -0.75, "Ir": -1.98}, "charges_of_unlike_sites_e": {"Ir1": -2.31, "Ir2": -1.66, "Ir3": -1.98}, "mean_basin_volumes_Å3": {"Sc": 9.9, "Co": 17.3, "Ir": 25.5}}, "structure": {"cell": {"a": 4.519, "c": 11.074}, "sites": [["Sc", "2c", 0, 0, 0.2479], ["Sc", "2d", "1/3", "2/3", 0.0828], ["Sc", "2d", "1/3", "2/3", 0.585], ["Co", "2d", "1/3", "2/3", 0.8329], ["Ir", "1a", 0, 0, 0], ["Ir", "1b", 0, 0, 0.5], ["Ir", "2d", "1/3", "2/3", 0.3314]], "relaxed_in": "r²SCAN", "starting_structure": "a guess, made by putting other elements into another crystal's structure, and relaxing or resizing it with learned potentials"}, "ground_state": {"method": "r²SCAN", "program": "our DFT code", "energy_above_hull_meV_per_atom": 0, "magnetic_order": "antiferromagnetic"}, "run_times": {"this_property": ["Our DFT code, r²SCAN single point with Bader charges (24 atoms, 288 k-points, spin-polarised): 1.9 min on 16 vCPUs (AMD EPYC)."]}}